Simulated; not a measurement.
{"formula": "CaPdPt2O6", "space_group": "Cmmm", "property": "Bader charges", "method": {"name": "r²SCAN, with Bader's analysis of the density", "program": "our DFT code", "known_error": "In our tests on over 100 crystals, our DFT code's and VASP's mean charges of an element differed by 0.01 e in the median, and by about 0.3 e at most, in perchlorates, where our DFT code's match a calculation with all the electrons."}, "notes": ["Sites are numbered by element in the order of the structure's list, and are given only where an element's atoms differ by 0.05 e or more.", "A Bader charge is not an oxidation state: in a salt it's usually smaller, and in an alloy it also counts how the atoms share the space.", "Our own script averages the atoms' charges, and gives any maximum of the density on a bond between two like atoms of a non-metal or metalloid to those atoms.", "The values leave out spin–orbit coupling."], "caution": "The crystal's structure or ground state is in some doubt; see the notes after the results.", "structure": {"cell": {"a": 7.23, "b": 10.198, "c": 3.206}, "sites": [["Ca", "2a", 0, 0, 0], ["Pd", "2b", 0.5, 0, 0], ["Pt", "4f", 0.25, 0.25, 0.5], ["O", "4j", 0, 0.1631, 0.5], ["O", "8p", 0.2064, 0.3695, 0]], "relaxed_in": "r²SCAN", "starting_structure": "a guess, made by putting other elements into another crystal's structure, and relaxing or resizing it with learned potentials"}, "values": {"mean_charges_e": {"Ca": 1.6, "Pd": 0.95, "Pt": 1.61, "O": -0.96}, "charges_of_unlike_sites_e": {"O1": -1.05, "O2": -0.92}, "mean_basin_volumes_Å3": {"Ca": 11.1, "Pd": 16.0, "Pt": 13.1, "O": 10.8}}, "ground_state": {"method": "r²SCAN", "program": "our DFT code", "energy_above_hull_meV_per_atom": 0, "magnetic_order": "none"}, "notes_on_the_results": {"notes": ["The remaining notes are on the crystal's structure and ground state.", "In our tests on compounds of Rh, Ir, Pd, Pt or Au with oxygen or a halogen, so narrow a gap in r²SCAN was typically 45 to 65% narrower than HSE06's, which may itself be too wide."]}, "run_times": {"this_property": ["Our DFT code, r²SCAN single point with Bader charges (10 atoms, 300 k-points): 16 s on 4 vCPUs (AMD EPYC)."]}}